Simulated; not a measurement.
{"formula": "Lu6Si4O17", "space_group": "P2/c", "property": "effective masses", "method": {"name": "r²SCAN without spin–orbit coupling or phonons, as the bare bands' conductivity masses, averaged over each edge's carriers at 300 K", "program": "The DFT code and BoltzTraP2 26.3.1", "known_error": "We have no test on bands as narrow as its holes', whose masses depend strongly on the functional, and whose real carriers often hop as small polarons, while in our tests the electrons' masses of 12 semiconductors were 8% off HSE06's."}, "notes": ["A carrier's mass is the harmonic mean over directions.", "The distance to the next band is the least at one k-point, among the states within 0.1 eV of the edge.", "r²SCAN puts lutetium's filled 4f level too high, so it may form the valence top here or mix into it, where a real crystal's doesn't.", "Values are capped at 50 mₑ. A heavier mass is only rough, and the interpolation's noise can make it far too light.", "The remaining notes are on the crystal's structure and ground state.", "The gap in r²SCAN is typically 20 to 30% too narrow, by our tests."], "structure": {"cell": {"a": 10.612, "b": 6.734, "c": 10.361, "beta": 112.04}, "sites": [["Lu", "4g", 0.0745, 0.1557, 0.4277], ["Lu", "4g", 0.3264, 0.4013, 0.6989], ["Lu", "4g", 0.4531, 0.2526, 0.0339], ["Si", "4g", 0.1139, 0.3664, 0.8952], ["Si", "4g", 0.2773, 0.0793, 0.2356], ["O", "2e", 0, 0.5466, 0.25], ["O", "4g", 0.0565, 0.1696, 0.9455], ["O", "4g", 0.1335, 0.1427, 0.2477], ["O", "4g", 0.1432, 0.4524, 0.5066], ["O", "4g", 0.2531, 0.3296, 0.8692], ["O", "4g", 0.2565, 0.0983, 0.6227], ["O", "4g", 0.3478, 0.2709, 0.1909], ["O", "4g", 0.3902, 0.0186, 0.3875], ["O", "4g", 0.4813, 0.4162, 0.61]], "relaxed_in": "r²SCAN", "starting_structure": "a guess, made by putting other elements into another crystal's structure, and relaxing or resizing it with learned potentials"}, "values": {"electron_mass_mₑ": 0.5, "electron_masses_by_direction_mₑ": {"at 2° from c": 0.48, "at 2° from the normal to the bc plane": 0.51, "along b": 0.52}, "electron_density_of_states_mass_mₑ": 0.49, "effective_density_of_conduction_states_at_300_K_per_cm3": 8.7e+18, "conduction_bottom_at": "Γ", "distance_to_the_next_conduction_band_eV": 0.94, "hole_mass_mₑ": 3.6, "hole_masses_by_direction_mₑ": {"along c": 1.2, "normal to the bc plane": "over 50", "along b": "over 50"}, "hole_density_of_states_mass_mₑ": 7.7, "effective_density_of_valence_states_at_300_K_per_cm3": 5.3e+20, "valence_top_at": "Γ", "distance_to_the_next_valence_band_eV": 0.19}, "ground_state": {"method": "r²SCAN", "program": "dft", "energy_above_hull_meV_per_atom": 2, "magnetic_order": "none"}, "notes_on_the_results": {"notes": ["Holes, whose edge lies at Γ: 1.22 mₑ along c, 72 normal to the bc plane and 680 along b, with a harmonic mean of 3.59. Their density-of-states mass, with all bands and valleys, is 7.67 mₑ. At the edge's own wavevector, the next band lies 0.30 eV lower. Among the states within 0.1 eV of the edge, that vertical distance falls to about 0.19 eV."]}, "run_times": {"this_property": ["r²SCAN single point with band energies, 9 runs (54 atoms, 18 k-points): from 16 s (bands at 1 k-point) to 2.6 min (bands at 257 k-points) on 16 vCPUs (AMD EPYC), summing to 13 min.", "BoltzTraP2, band interpolation and Boltzmann transport (54 atoms, 9 bands, 449 irreducible k-points): 14 s on 4 vCPUs (AMD EPYC).", "Together these used 3.5 vCPU-hours."]}}